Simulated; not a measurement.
{"material": "amorphous Mg₅₅Si₃₈Ti₇ oxide", "family": "silicate, aluminate and oxynitride glasses", "design": {"Al": 0, "Mg": 55, "Sr": 0, "La": 0, "Y": 0, "Sc": 0, "Ta": 0, "Ti": 7, "nitrogen": 0}, "nominal_atomic_percent": {"Mg": 22.45, "Si": 15.51, "Ti": 2.86, "O": 59.18}, "method": "One small cell of this glass, which a learned potential quenched from the melt. r²SCAN in the DFT code relaxed the atoms without spin, in a cell whose volume the potential had set, and HSE06 was run on the result. A gap lies between a cell's highest filled and lowest empty levels at Γ, so tail and defect states count. The formation energy is from the elements' crystals and O₂ and N₂ molecules, with no correction. The quench is many orders of magnitude faster than any real melt's, and the glass has no hydrogen or pores, so a deposited film may be denser or lighter. This composition may crystallise or unmix when it is really melted.", "check_against_measurements": "None of these values has been checked against measurements.", "atoms_in_the_cell": {"Mg": 18, "O": 48, "Si": 13, "Ti": 2}, "shows_crystalline_order": false, "formation_energy_ev_per_atom": -2.942, "r2scan_gap_ev": 3.82, "hse06_gap_ev": 5.232, "relaxation": {"converged": true, "steps": 5, "energy_change_ev": -0.076, "largest_force_left_ev_per_angstrom": 0.058}, "structure_from_the_learned_potential": {"cubic_cell_side_angstrom": 9.986, "positions_angstrom": {"Mg": [[5.687, 2.842, 3.358], [4.476, 6.249, 9.893], [3.957, 0.645, 5.109], [0.806, 3.951, 7.113], [4.263, 8.7, 7.561], [2.502, 8.158, 4.93], [2.92, 1.72, 8.169], [2.424, 4.383, 9.974], [0.711, 0.879, 3.826], [3.302, 0.419, 2.39], [9.135, 8.511, 7.448], [7.695, 1.427, 1.622], [9.164, 1.407, 6.701], [7.732, 6.241, 8.876], [1.226, 5.602, 4.596], [9.319, 5.694, 1.786], [3.811, 5.597, 3.161], [9.223, 8.729, 1.29]], "O": [[4.681, 2.118, 1.781], [4.7, 1.823, 9.149], [0.511, 7.244, 1.52], [8.393, 8.227, 9.292], [6.106, 7.249, 9.746], [2.79, 9.772, 8.499], [7.65, 2.513, 3.209], [8.19, 6.836, 7.027], [2.549, 2.99, 6.723], [9.671, 5.016, 5.785], [9.887, 4.579, 3.27], [1.544, 1.522, 2.17], [4.921, 9.892, 3.491], [9.316, 7.425, 4.723], [7.305, 5.775, 4.664], [5.257, 7.098, 3.385], [7.631, 6.537, 2.156], [1.838, 2.478, 9.705], [9.324, 2.169, 0.693], [2.909, 5.987, 1.223], [3.062, 4.749, 4.8], [7.479, 3.405, 5.676], [9.211, 9.616, 3.187], [8.694, 9.693, 5.864], [6.073, 9.544, 8.606], [2.3, 9.98, 4.391], [5.617, 4.749, 2.903], [8.927, 5.003, 0.001], [3.571, 7.017, 8.294], [1.643, 5.22, 8.368], [7.094, 4.447, 8.187], [5.016, 3.946, 6.666], [7.248, 9.593, 1.064], [6.784, 2.761, 0.37], [0.287, 0.158, 7.747], [9.396, 2.91, 7.975], [4.317, 2.475, 4.681], [4.57, 0.704, 6.922], [1.798, 6.905, 6.244], [6.816, 1.973, 7.58], [4.428, 4.234, 0.026], [2.87, 8.669, 1.547], [6.981, 8.585, 4.393], [0.69, 9.983, 0.26], [9.925, 2.216, 5.04], [2.251, 6.896, 3.469], [1.003, 7.81, 8.555], [4.464, 8.387, 5.541]], "Si": [[6.564, 3.546, 6.964], [6.893, 8.667, 9.784], [0.881, 1.616, 0.719], [1.264, 9.427, 8.785], [5.622, 1.029, 8.066], [8.572, 6.221, 5.605], [2.04, 6.696, 7.831], [3.703, 3.566, 5.708], [2.092, 7.319, 1.864], [6.564, 6.032, 3.207], [5.399, 8.541, 4.19], [8.55, 8.898, 4.487], [5.136, 2.838, 0.421]], "Ti": [[8.817, 3.44, 4.3], [8.404, 3.422, 9.378]]}}, "structure_relaxed_by_dft": {"cubic_cell_side_angstrom": 9.986, "positions_angstrom": {"Mg": [[5.681, 2.832, 3.37], [4.467, 6.265, 9.902], [3.964, 0.628, 5.102], [0.809, 3.968, 7.108], [4.272, 8.696, 7.557], [2.485, 8.16, 4.945], [2.928, 1.705, 8.169], [2.426, 4.363, 9.974], [0.738, 0.905, 3.832], [3.32, 0.403, 2.351], [9.158, 8.509, 7.438], [7.704, 1.431, 1.634], [9.172, 1.41, 6.693], [7.735, 6.244, 8.849], [1.203, 5.606, 4.561], [9.308, 5.677, 1.777], [3.814, 5.599, 3.203], [9.246, 8.736, 1.289]], "O": [[4.663, 2.129, 1.785], [4.711, 1.824, 9.165], [0.502, 7.229, 1.522], [8.395, 8.205, 9.288], [6.106, 7.261, 9.752], [2.794, 9.764, 8.513], [7.657, 2.539, 3.206], [8.184, 6.852, 7.005], [2.532, 2.967, 6.721], [9.66, 5.025, 5.761], [9.885, 4.561, 3.252], [1.56, 1.522, 2.169], [4.911, 9.885, 3.476], [9.325, 7.432, 4.703], [7.313, 5.773, 4.656], [5.256, 7.099, 3.373], [7.621, 6.505, 2.14], [1.831, 2.465, 9.698], [9.324, 2.156, 0.698], [2.896, 5.968, 1.226], [3.037, 4.739, 4.827], [7.447, 3.411, 5.666], [9.23, 9.635, 3.182], [8.702, 9.695, 5.858], [6.09, 9.547, 8.601], [2.283, 9.983, 4.439], [5.605, 4.739, 2.928], [8.94, 4.989, 9.952], [3.565, 7.023, 8.302], [1.641, 5.224, 8.375], [7.087, 4.451, 8.196], [4.997, 3.929, 6.682], [7.278, 9.596, 1.057], [6.789, 2.774, 0.394], [0.291, 0.16, 7.762], [9.404, 2.924, 7.97], [4.304, 2.466, 4.688], [4.562, 0.707, 6.94], [1.775, 6.924, 6.269], [6.828, 1.976, 7.586], [4.435, 4.24, 0.022], [2.871, 8.649, 1.538], [6.992, 8.586, 4.368], [0.703, 9.969, 0.282], [9.924, 2.254, 5.029], [2.25, 6.9, 3.47], [1.008, 7.817, 8.577], [4.461, 8.405, 5.526]], "Si": [[6.552, 3.552, 6.964], [6.911, 8.667, 9.785], [0.879, 1.607, 0.723], [1.268, 9.427, 8.804], [5.624, 1.034, 8.074], [8.574, 6.24, 5.583], [2.036, 6.703, 7.848], [3.686, 3.55, 5.714], [2.087, 7.311, 1.862], [6.558, 6.025, 3.206], [5.402, 8.536, 4.177], [8.565, 8.907, 4.472], [5.148, 2.849, 0.433]], "Ti": [[8.804, 3.46, 4.299], [8.398, 3.416, 9.371]]}}, "run_times": ["a learned potential's quench at 7 K/ps in LAMMPS, 4 melts to a run, 4 runs (399 to 402 atoms): 3,954 to 6,072 s each on 4 vCPUs (AMD EPYC).", "a learned potential's quench of 6 small cells in LAMMPS (81 atoms): 376 s on 4 vCPUs (AMD EPYC).", "r²SCAN relaxation, 6 runs (78 to 81 atoms): 19 to 50 s each on 16 vCPUs (AMD EPYC).", "r²SCAN single point, 6 runs (78 to 81 atoms): 6 to 11 s each on 16 vCPUs (AMD EPYC).", "HSE06 single point, 6 runs (78 to 81 atoms): 13 to 21 s each on 16 vCPUs (AMD EPYC)."]}